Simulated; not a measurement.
{"material": "Amm2 BaTiO₃(100) on Ia-3 Mg₃P₂(100)", "family": "junctions of semiconductors and insulators", "design": {"substrate": "Mg3P2", "film": "BaTiO3 Amm2", "fit": 1}, "method": "One abrupt interface between two stoichiometric slabs in vacuum, at 0 K, with the film strained to the substrate. Indices are on the axes of each space group's standard setting. Each crystal was relaxed beforehand in r²SCAN+rVV10 in VASP. The learned potential PET-MAD ranked its faces and endings, and with D3 chose the arrangement, and but for magnetic metals and some other magnets set the film's thinning and inner displacements and each slab's far face, which DFT holds as they are. r²SCAN+rVV10 in our DFT code (PAW, 480 eV, dipole correction) relaxed up to 6 Å on each side of the interface, and the same atoms of each slab alone, for up to three pairs of endings. The values are those of the pair with the highest work of separation less the cost of its two cuts, which is the potential's less what the bare slabs gain in DFT. Band edges are those of the unstrained bulk crystals in HSE06, plus any spin–orbit shift from r²SCAN in VASP, lined up by the atoms' potentials in each slab's middle, and followed to the interface along any field there.", "check_against_measurements": {"summary": "The valence offsets were compared with published measurements on 103 pairs, whatever face was measured, and the conduction offsets on 40, many of them derived from measured gaps. They were 0.91 and 0.93 eV off (root mean square). Half of the valence offsets were within 0.38 eV, but 19 missed by over 1 eV, and the worst by 3.9 eV. Sorted afterwards, those with a face that is said to be made neutral by a partly filled plane, or with a warning of a field, did no better than predicting no change, and those with a gap of over 6 eV were about 1.2 eV off. The work and the dipole are unchecked. About a fifth of the library was added after this comparison: most of its magnets, ordered alloys and semimetals, every crystal of over 24 atoms, and those with Pr, Nd or a noble gas.", "properties": {"valence offset": {"bar": "missed, with a mean error in a change of 0.92 eV, against a bar of 0.35 and 1.76 for predicting no change", "least_change_taken_as_resolved": "0.95 eV"}, "conduction offset": {"bar": "missed, with a mean error in a change of 0.70 eV, against a bar of 0.35 and 1.42 for predicting no change", "least_change_taken_as_resolved": "0.95 eV"}}}, "warnings": ["Only those faces of Mg₃P₂ that have small cells were tried, so it may have one of lower energy.", "Nothing tests how far the two crystals would react in time, or whether this interface could be grown. Other faces, endings or oxygen contents can give very different values."], "caution": "Some of these results are doubtful; see the notes after them.", "substrate": {"formula": "Mg3P2", "space_group": "Ia-3", "lattice_lengths_A": [11.969, 11.969, 11.969], "face": "(100)", "cells_in_the_ending": 1, "outer_planes_before_relaxing": "Mg₂, P₄ at 1.6 Å, Mg₆ at 2.8 Å (the cut goes through a plane of Mg₈, and leaves it partly filled, with Mg₂)", "on_the_relaxed_bare_face": "each element's outermost atom lies at a depth of 0.0 Å for Mg and 0.9 Å for P", "hse06_gap_eV": 2.23, "r2scan_rvv10_gap_without_spin_orbit_coupling_eV": 1.91, "spin_orbit_coupling_included": false, "bare_ionisation_energy_eV": 4.39, "bare_electron_affinity_eV": 2.16}, "film": {"formula": "BaTiO3", "space_group": "Amm2", "lattice_lengths_A": [3.972, 5.668, 5.683], "face": "(100)", "cells_in_the_ending": 1, "outer_planes_before_relaxing": "TiO₂, BaO at 2.0 Å", "on_the_relaxed_bare_face": "each element's outermost atom lies at a depth of 0.0 Å for O, 0.1 Å for Ti and 1.9 Å for Ba", "note": "The lattice lengths are the unstrained crystal's, and the bare levels the strained film's.", "hse06_gap_eV": 3.52, "r2scan_rvv10_gap_without_spin_orbit_coupling_eV": 2.44, "spin_orbit_coupling_included": true, "bare_ionisation_energy_eV": 7.56, "bare_electron_affinity_eV": 4.05}, "fit": "9 cells of BaTiO₃(100) on 1 of Mg₃P₂(100), with [011] along [001], in 143.2 Å² and 385 atoms; the film is strained by −0.5% and −0.7% in the plane and +0.6% along its normal", "values": {"valence_offset_eV": -2.84, "conduction_offset_eV": -1.55, "work_of_separation_J_per_m2": 0.91, "shortest_distance_across_A": 2.02, "interface_dipole_eV": 0.34, "alignment": "staggered (type II), with the lower conduction edge in BaTiO₃ and the higher valence edge in Mg₃P₂"}, "standard_errors": {}, "definitions": {"valence_offset_eV": "The film's valence edge less the substrate's.", "conduction_offset_eV": "The film's conduction edge less the substrate's.", "work_of_separation_J_per_m2": "The energy to part the interface into two relaxed slabs, with the film still strained.", "shortest_distance_across_A": "The shortest distance between an atom of the substrate and one of the film.", "interface_dipole_eV": "How far joining raises the film's levels against the substrate's, from where a common vacuum level puts them."}, "search": ["the learned potential PET-MAD, with D3's dispersion, relaxed 120 placings of 4 pairs of endings, and has a work of separation of 1.01 J/m² for this one", "Mg₃P₂ ends, before relaxing and in one cell of its face, in Mg₂, P₄ at 1.6 Å, Mg₆ at 2.8 Å (the cut goes through a plane of Mg₈, and leaves it partly filled, with Mg₂)", "BaTiO₃ ends, before relaxing and in one cell of its face, in TiO₂, BaO at 2.0 Å"], "other_endings": ["in the same DFT with Mg₃P₂ ending in Mg, P₄ at 1.6 Å, Mg₇ at 2.8 Å (the cut goes through a plane of Mg₈, and leaves it partly filled, with Mg), which ranks 0.20 J/m² behind: valence offset −1.23 eV, conduction offset +0.06 eV, dipole +0.61 eV and work of separation 0.69 J/m², with a bare ionisation energy of 5.73 eV for Mg₃P₂ and O–Mg nearest across (its joined cell's furthest atom, of Mg, moved 2.08 Å; less sure, for a rearranged joined cell and a rearranged bare slab)", "in the same DFT with BaTiO₃ ending in BaO, TiO₂ at 2.0 Å, which ranks 0.23 J/m² behind: valence offset −0.67 eV, conduction offset +0.61 eV, dipole −1.14 eV and work of separation 0.68 J/m², with a bare ionisation energy of 3.92 eV for BaTiO₃ and O–Mg nearest across (its joined cell's furthest atom, of Mg, moved 1.01 Å; less sure, for a field in a slab and a rearranged bare slab)"], "bonding": "shortest distance across 2.02 Å (O–Mg, the film's atom first); contacts within 1.17 times their covalent radii and 0.7 Å of both atoms' shortest: O–Mg 5.6 per nm² at 2.02–2.29 Å, Ti–P 2.1 per nm² at 2.38–2.98 Å", "structure": {"cell_A": [[11.968, 0.0, 0.0], [0.0, 11.968, 0.0], [0.0, 0.0, 60.48]], "symbols": "Mg Mg P P P P Mg Mg Mg Mg Mg Mg Mg Mg Mg Mg P P P P P P P P Mg Mg Mg Mg Mg Mg Mg Mg Mg Mg Mg Mg P P P P P P P P Mg Mg Mg Mg Mg Mg Mg Mg Mg Mg Mg Mg P P P P P P P P Mg Mg Mg Mg Mg Mg Mg Mg Mg Mg Mg Mg P P P P P P P P Mg Mg Mg Mg Mg Mg Mg Mg Mg Mg Mg Mg P P P P P P P P Mg Mg Mg Mg Mg Mg Mg Mg Mg Mg Mg Mg P P P P P P P P Mg Mg Mg Mg Mg Mg Mg Mg Mg Mg Mg Mg P P P P P P P P Mg Mg Mg Mg Mg Mg Mg Mg Mg Mg P P P P Mg Mg Ba O Ti O O Ba O Ti O O Ba O Ti O O Ba O Ti O O Ba O Ti O O Ba O Ti O O Ba O Ti O O Ba O Ti O O Ba O Ti O O Ba O Ti O O Ba O Ti O O Ba O Ti O O Ba O Ti O O Ba O Ti O O Ba O Ti O O Ba O Ti O O Ba O Ti O O Ba O Ti O O Ba O Ti O O Ba O Ti O O Ba O Ti O O Ba O Ti O O Ba O Ti O O Ba O Ti O O Ba O Ti O O Ba O Ti O O Ba O Ti O O Ba O Ti O O Ba O Ti O O Ba O Ti O O Ba O Ti O O Ba O Ti O O Ba O Ti O O Ba O Ti O O Ba O Ti O O Ba O Ti O O Ba O Ti O O Ba O Ti O O Ba O Ti O O Ba O Ti O O Ba O Ti O O Ba O Ti O O Ba O Ti O O Ba O Ti O O Ba O Ti O O", "substrate_atoms": 160, "positions_from_the_learned_potential_A": [[1.48, 1.61, 7.31], [4.47, 10.34, 7.31], [5.63, 8.65, 8.34], [0.35, 3.33, 8.32], [2.98, 11.97, 8.18], [8.98, 5.99, 8.69], [1.71, 10.61, 9.94], [10.39, 4.22, 9.58], [7.56, 7.77, 9.57], [4.26, 1.36, 9.94], [1.7, 4.6, 9.92], [4.29, 7.37, 9.93], [7.66, 4.77, 10.4], [0.85, 1.82, 10.37], [10.3, 7.21, 10.4], [5.12, 10.15, 10.38], [8.88, 8.99, 11.38], [9.08, 2.99, 11.38], [2.98, 2.98, 11.36], [3.0, 8.99, 11.36], [5.91, 0.28, 11.38], [0.08, 5.74, 11.41], [0.07, 11.7, 11.38], [5.91, 6.23, 11.41], [10.56, 1.4, 12.65], [4.61, 4.52, 12.65], [7.39, 10.57, 12.65], [1.37, 7.45, 12.66], [4.26, 1.33, 13.0], [1.72, 10.64, 13.0], [7.73, 7.38, 12.93], [10.22, 4.59, 12.92], [4.56, 7.7, 13.08], [7.44, 1.78, 12.85], [10.51, 10.19, 12.85], [1.43, 4.27, 13.08], [2.99, 5.98, 14.1], [8.98, 0.0, 14.1], [11.69, 2.99, 14.38], [0.28, 8.98, 14.38], [6.27, 8.98, 14.38], [5.7, 2.99, 14.38], [8.98, 5.98, 14.66], [2.99, 0.0, 14.66], [7.42, 4.23, 15.74], [4.55, 10.22, 15.74], [1.44, 1.75, 15.74], [10.53, 7.73, 15.74], [7.73, 10.61, 15.82], [10.22, 1.36, 15.82], [4.23, 4.62, 15.82], [1.75, 7.34, 15.82], [1.36, 10.53, 16.13], [7.34, 7.42, 16.13], [4.62, 1.44, 16.13], [10.61, 4.55, 16.13], [2.99, 2.99, 17.37], [2.99, 8.98, 17.37], [8.98, 8.98, 17.37], [8.98, 2.99, 17.37], [0.0, 6.27, 17.37], [5.98, 11.69, 17.37], [5.98, 5.7, 17.37], [0.0, 0.28, 17.37], [4.62, 7.42, 18.61], [10.61, 10.53, 18.61], [1.36, 4.55, 18.61], [7.34, 1.44, 18.61], [10.22, 7.34, 18.93], [7.73, 4.62, 18.93], [1.75, 1.36, 18.93], [4.23, 10.61, 18.93], [10.53, 1.75, 19.0], [1.44, 7.73, 19.0], [4.55, 4.23, 19.0], [7.42, 10.22, 19.0], [8.98, 0.0, 20.08], [2.99, 5.98, 20.08], [5.7, 8.98, 20.36], [6.27, 2.99, 20.36], [0.28, 2.99, 20.36], [11.69, 8.98, 20.36], [2.99, 0.0, 20.65], [8.98, 5.98, 20.65], [1.44, 10.22, 21.73], [10.53, 4.23, 21.73], [7.42, 7.73, 21.73], [4.55, 1.75, 21.73], [1.75, 4.62, 21.8], [4.23, 7.34, 21.8], [10.22, 10.61, 21.8], [7.73, 1.36, 21.8], [7.34, 4.55, 22.11], [1.36, 1.44, 22.11], [10.61, 7.42, 22.11], [4.62, 10.53, 22.11], [8.98, 8.98, 23.36], [8.98, 2.99, 23.36], [2.99, 2.99, 23.36], [2.99, 8.98, 23.36], [5.98, 0.28, 23.36], [0.0, 5.7, 23.36], [0.0, 11.69, 23.36], [5.98, 6.27, 23.36], [10.61, 1.44, 24.6], [4.62, 4.55, 24.6], [7.34, 10.53, 24.6], [1.36, 7.42, 24.6], [4.23, 1.36, 24.91], [1.75, 10.61, 24.91], [7.73, 7.34, 24.91], [10.22, 4.62, 24.91], [4.55, 7.73, 24.99], [7.42, 1.75, 24.99], [10.53, 10.22, 24.99], [1.44, 4.23, 24.99], [2.99, 5.98, 26.07], [8.98, 0.0, 26.07], [11.69, 2.99, 26.35], [0.28, 8.98, 26.35], [6.27, 8.98, 26.35], [5.7, 2.99, 26.35], [8.98, 5.98, 26.63], [2.99, 0.0, 26.63], [7.43, 4.24, 27.67], [4.53, 10.2, 27.88], [1.44, 1.75, 27.85], [10.53, 7.72, 27.68], [7.71, 10.63, 27.73], [10.23, 1.34, 27.75], [4.25, 4.62, 27.79], [1.73, 7.35, 27.82], [1.37, 10.55, 28.17], [7.34, 7.43, 28.08], [4.6, 1.42, 28.14], [10.62, 4.54, 28.09], [3.02, 3.05, 29.3], [2.94, 8.91, 29.38], [8.97, 8.92, 29.32], [8.98, 3.04, 29.31], [11.92, 6.24, 29.4], [6.02, 11.67, 29.29], [6.03, 5.72, 29.35], [11.93, 0.31, 29.3], [4.37, 7.2, 30.4], [10.69, 10.59, 30.71], [1.64, 4.74, 30.4], [7.23, 1.41, 30.69], [10.38, 7.56, 30.86], [7.59, 4.45, 30.85], [10.41, 1.6, 30.75], [1.53, 7.88, 31.26], [4.56, 4.01, 31.05], [7.55, 10.41, 30.71], [8.96, 0.02, 31.9], [3.05, 5.92, 32.17], [6.42, 3.01, 32.39], [11.6, 8.97, 32.4], [9.21, 11.85, 34.26], [5.18, 3.99, 34.25], [9.12, 3.83, 53.13], [11.15, 5.85, 53.17], [11.09, 5.79, 51.28], [11.14, 3.87, 51.26], [9.16, 5.85, 51.26], [9.11, 3.82, 49.22], [11.15, 5.86, 49.23], [11.04, 5.78, 47.25], [11.17, 3.89, 47.25], [9.2, 5.84, 47.25], [9.11, 3.82, 45.25], [11.15, 5.86, 45.25], [11.04, 5.78, 43.25], [11.17, 3.89, 43.25], [9.2, 5.84, 43.25], [9.11, 3.82, 41.25], [11.15, 5.86, 41.25], [11.07, 5.77, 39.34], [11.16, 3.89, 39.25], [9.19, 5.86, 39.24], [9.12, 3.82, 37.22], [11.12, 5.76, 37.16], [11.02, 5.72, 35.33], [11.11, 3.86, 35.1], [9.18, 5.82, 35.12], [9.12, 7.82, 53.13], [11.15, 9.84, 53.17], [11.09, 9.78, 51.28], [11.14, 7.86, 51.26], [9.16, 9.84, 51.26], [9.11, 7.81, 49.22], [11.15, 9.85, 49.23], [11.04, 9.77, 47.25], [11.17, 7.88, 47.25], [9.2, 9.83, 47.25], [9.11, 7.81, 45.25], [11.15, 9.85, 45.25], [11.04, 9.77, 43.25], [11.17, 7.88, 43.25], [9.2, 9.83, 43.25], [9.11, 7.81, 41.25], [11.15, 9.85, 41.25], [11.07, 9.74, 39.23], [11.15, 7.83, 39.25], [9.15, 9.85, 39.26], [9.2, 7.93, 37.18], [11.18, 9.87, 37.42], [11.25, 9.44, 34.75], [11.16, 7.75, 35.31], [9.51, 9.98, 35.03], [9.12, 11.8, 53.13], [11.15, 1.86, 53.17], [11.09, 1.8, 51.28], [11.14, 11.85, 51.26], [9.16, 1.86, 51.26], [9.11, 11.8, 49.22], [11.15, 1.87, 49.23], [11.04, 1.79, 47.25], [11.17, 11.87, 47.25], [9.2, 1.85, 47.25], [9.11, 11.8, 45.25], [11.15, 1.87, 45.25], [11.04, 1.79, 43.25], [11.17, 11.87, 43.25], [9.2, 1.85, 43.25], [9.11, 11.8, 41.25], [11.15, 1.87, 41.25], [11.08, 1.81, 39.32], [11.15, 11.92, 39.26], [9.19, 1.88, 39.22], [9.18, 11.8, 37.28], [11.19, 1.9, 37.19], [11.37, 1.94, 35.35], [11.11, 0.22, 34.92], [8.98, 1.8, 35.14], [1.14, 3.83, 53.13], [3.17, 5.85, 53.17], [3.11, 5.79, 51.28], [3.16, 3.87, 51.26], [1.18, 5.85, 51.26], [1.13, 3.82, 49.22], [3.17, 5.86, 49.23], [3.06, 5.78, 47.25], [3.19, 3.89, 47.25], [1.22, 5.84, 47.25], [1.13, 3.82, 45.25], [3.17, 5.86, 45.25], [3.06, 5.78, 43.25], [3.19, 3.89, 43.25], [1.22, 5.84, 43.25], [1.13, 3.82, 41.25], [3.17, 5.86, 41.25], [3.05, 5.79, 39.24], [3.16, 3.85, 39.26], [1.16, 5.85, 39.26], [1.27, 3.92, 37.16], [3.17, 5.89, 37.42], [2.82, 5.95, 34.65], [3.33, 4.24, 35.05], [1.08, 5.86, 35.05], [1.14, 7.82, 53.13], [3.17, 9.84, 53.17], [3.11, 9.78, 51.28], [3.16, 7.86, 51.26], [1.18, 9.84, 51.26], [1.13, 7.81, 49.22], [3.17, 9.85, 49.23], [3.06, 9.77, 47.25], [3.19, 7.88, 47.25], [1.22, 9.83, 47.25], [1.13, 7.81, 45.25], [3.17, 9.85, 45.25], [3.06, 9.77, 43.25], [3.19, 7.88, 43.25], [1.22, 9.83, 43.25], [1.13, 7.81, 41.25], [3.17, 9.85, 41.25], [3.08, 9.76, 39.34], [3.18, 7.91, 39.28], [1.23, 9.85, 39.28], [1.12, 7.78, 37.22], [3.13, 9.79, 37.21], [3.04, 9.72, 35.39], [3.14, 7.86, 35.16], [1.2, 9.83, 35.24], [1.14, 11.8, 53.13], [3.17, 1.86, 53.17], [3.11, 1.8, 51.28], [3.16, 11.85, 51.26], [1.18, 1.86, 51.26], [1.13, 11.8, 49.22], [3.17, 1.87, 49.23], [3.06, 1.79, 47.25], [3.19, 11.87, 47.25], [1.22, 1.85, 47.25], [1.13, 11.8, 45.25], [3.17, 1.87, 45.25], [3.06, 1.79, 43.25], [3.19, 11.87, 43.25], [1.22, 1.85, 43.25], [1.13, 11.8, 41.25], [3.17, 1.87, 41.25], [3.06, 1.8, 39.32], [3.18, 11.88, 39.22], [1.21, 1.87, 39.24], [1.07, 11.75, 37.2], [3.17, 1.87, 37.21], [3.18, 1.64, 35.39], [3.17, 11.82, 35.27], [1.27, 1.99, 35.21], [5.13, 3.83, 53.13], [7.16, 5.85, 53.17], [7.1, 5.79, 51.28], [7.15, 3.87, 51.26], [5.17, 5.85, 51.26], [5.12, 3.82, 49.22], [7.16, 5.86, 49.23], [7.05, 5.78, 47.25], [7.18, 3.89, 47.25], [5.21, 5.84, 47.25], [5.12, 3.82, 45.25], [7.16, 5.86, 45.25], [7.05, 5.78, 43.25], [7.18, 3.89, 43.25], [5.21, 5.84, 43.25], [5.12, 3.82, 41.25], [7.16, 5.86, 41.25], [7.09, 5.79, 39.31], [7.18, 3.91, 39.21], [5.24, 5.86, 39.26], [5.1, 3.9, 37.31], [7.18, 5.94, 37.21], [7.23, 6.06, 35.36], [7.07, 3.81, 35.37], [5.51, 5.86, 34.89], [5.13, 7.82, 53.13], [7.16, 9.84, 53.17], [7.1, 9.78, 51.28], [7.15, 7.86, 51.26], [5.17, 9.84, 51.26], [5.12, 7.81, 49.22], [7.16, 9.85, 49.23], [7.05, 9.77, 47.25], [7.18, 7.88, 47.25], [5.21, 9.83, 47.25], [5.12, 7.81, 45.25], [7.16, 9.85, 45.25], [7.05, 9.77, 43.25], [7.18, 7.88, 43.25], [5.21, 9.83, 43.25], [5.12, 7.81, 41.25], [7.16, 9.85, 41.25], [7.09, 9.74, 39.32], [7.16, 7.89, 39.25], [5.21, 9.86, 39.22], [5.07, 7.75, 37.19], [7.17, 9.86, 37.22], [6.94, 9.85, 35.38], [7.29, 7.94, 35.22], [5.15, 9.82, 35.28], [5.13, 11.8, 53.13], [7.16, 1.86, 53.17], [7.1, 1.8, 51.28], [7.15, 11.85, 51.26], [5.17, 1.86, 51.26], [5.12, 11.8, 49.22], [7.16, 1.87, 49.23], [7.05, 1.79, 47.25], [7.18, 11.87, 47.25], [5.21, 1.85, 47.25], [5.12, 11.8, 45.25], [7.16, 1.87, 45.25], [7.05, 1.79, 43.25], [7.18, 11.87, 43.25], [5.21, 1.85, 43.25], [5.12, 11.8, 41.25], [7.16, 1.87, 41.25], [7.07, 1.78, 39.28], [7.17, 11.89, 39.25], [5.21, 1.88, 39.24], [5.16, 11.82, 37.25], [7.1, 1.8, 37.19], [7.19, 2.01, 35.27], [7.3, 11.65, 35.07], [4.99, 2.04, 35.15]], "relaxed_positions_A": [[1.48, 1.61, 7.31], [4.47, 10.34, 7.31], [5.63, 8.65, 8.34], [0.35, 3.33, 8.32], [2.98, 11.97, 8.18], [8.98, 5.99, 8.69], [1.71, 10.61, 9.94], [10.39, 4.22, 9.58], [7.56, 7.77, 9.57], [4.26, 1.36, 9.94], [1.7, 4.6, 9.92], [4.29, 7.37, 9.93], [7.66, 4.77, 10.4], [0.85, 1.82, 10.37], [10.3, 7.21, 10.4], [5.12, 10.15, 10.38], [8.88, 8.99, 11.38], [9.08, 2.99, 11.38], [2.98, 2.98, 11.36], [3.0, 8.99, 11.36], [5.91, 0.28, 11.38], [0.08, 5.74, 11.41], [0.07, 11.7, 11.38], [5.91, 6.23, 11.41], [10.56, 1.4, 12.65], [4.61, 4.52, 12.65], [7.39, 10.57, 12.65], [1.37, 7.45, 12.66], [4.26, 1.33, 13.0], [1.72, 10.64, 13.0], [7.73, 7.38, 12.93], [10.22, 4.59, 12.92], [4.56, 7.7, 13.08], [7.44, 1.78, 12.85], [10.51, 10.19, 12.85], [1.43, 4.27, 13.08], [2.99, 5.98, 14.1], [8.98, 0.0, 14.1], [11.69, 2.99, 14.38], [0.28, 8.98, 14.38], [6.27, 8.98, 14.38], [5.7, 2.99, 14.38], [8.98, 5.98, 14.66], [2.99, 0.0, 14.66], [7.42, 4.23, 15.74], [4.55, 10.22, 15.74], [1.44, 1.75, 15.74], [10.53, 7.73, 15.74], [7.73, 10.61, 15.82], [10.22, 1.36, 15.82], [4.23, 4.62, 15.82], [1.75, 7.34, 15.82], [1.36, 10.53, 16.13], [7.34, 7.42, 16.13], [4.62, 1.44, 16.13], [10.61, 4.55, 16.13], [2.99, 2.99, 17.37], [2.99, 8.98, 17.37], [8.98, 8.98, 17.37], [8.98, 2.99, 17.37], [0.0, 6.27, 17.37], [5.98, 11.69, 17.37], [5.98, 5.7, 17.37], [0.0, 0.28, 17.37], [4.62, 7.42, 18.61], [10.61, 10.53, 18.61], [1.36, 4.55, 18.61], [7.34, 1.44, 18.61], [10.22, 7.34, 18.93], [7.73, 4.62, 18.93], [1.75, 1.36, 18.93], [4.23, 10.61, 18.93], [10.53, 1.75, 19.0], [1.44, 7.73, 19.0], [4.55, 4.23, 19.0], [7.42, 10.22, 19.0], [8.98, 0.0, 20.08], [2.99, 5.98, 20.08], [5.7, 8.98, 20.36], [6.27, 2.99, 20.36], [0.28, 2.99, 20.36], [11.69, 8.98, 20.36], [2.99, 0.0, 20.65], [8.98, 5.98, 20.65], [1.44, 10.22, 21.73], [10.53, 4.23, 21.73], [7.42, 7.73, 21.73], [4.55, 1.75, 21.73], [1.75, 4.62, 21.8], [4.23, 7.34, 21.8], [10.22, 10.61, 21.8], [7.73, 1.36, 21.8], [7.34, 4.55, 22.11], [1.36, 1.44, 22.11], [10.61, 7.42, 22.11], [4.62, 10.53, 22.11], [8.98, 8.98, 23.36], [8.98, 2.99, 23.36], [2.99, 2.99, 23.36], [2.99, 8.98, 23.36], [5.98, 0.28, 23.36], [0.0, 5.7, 23.36], [0.0, 11.69, 23.36], [5.98, 6.27, 23.36], [10.61, 1.44, 24.6], [4.62, 4.55, 24.6], [7.34, 10.53, 24.6], [1.36, 7.42, 24.6], [4.23, 1.36, 24.91], [1.75, 10.61, 24.91], [7.73, 7.34, 24.91], [10.22, 4.62, 24.91], [4.55, 7.73, 24.99], [7.42, 1.75, 24.99], [10.53, 10.22, 24.99], [1.44, 4.23, 24.99], [2.99, 5.98, 26.07], [8.98, 0.0, 26.07], [11.69, 2.99, 26.35], [0.28, 8.98, 26.35], [6.27, 8.98, 26.35], [5.7, 2.99, 26.35], [8.98, 5.98, 26.63], [2.99, 0.0, 26.63], [7.43, 4.24, 27.67], [4.53, 10.2, 27.86], [1.44, 1.75, 27.83], [10.53, 7.72, 27.68], [7.7, 10.65, 27.74], [10.25, 1.32, 27.75], [4.23, 4.61, 27.79], [1.76, 7.35, 27.83], [1.37, 10.54, 28.16], [7.34, 7.42, 28.07], [4.61, 1.41, 28.12], [10.62, 4.54, 28.08], [3.04, 3.02, 29.36], [2.94, 8.91, 29.42], [8.96, 8.92, 29.34], [8.99, 3.03, 29.32], [11.94, 6.24, 29.45], [6.0, 11.67, 29.31], [6.04, 5.7, 29.41], [11.95, 0.29, 29.33], [4.38, 7.21, 30.42], [10.65, 10.58, 30.68], [1.65, 4.71, 30.43], [7.26, 1.42, 30.64], [10.35, 7.55, 30.87], [7.66, 4.45, 30.87], [10.42, 1.59, 30.75], [1.49, 7.83, 31.21], [4.62, 4.02, 31.03], [7.51, 10.4, 30.73], [8.94, 0.02, 31.88], [3.06, 5.91, 32.22], [6.48, 2.99, 32.44], [11.6, 8.98, 32.42], [9.2, 11.85, 34.24], [5.12, 3.99, 34.21], [9.12, 3.85, 53.12], [11.15, 5.88, 53.16], [11.1, 5.82, 51.26], [11.15, 3.89, 51.25], [9.16, 5.87, 51.25], [9.12, 3.85, 49.2], [11.15, 5.88, 49.21], [11.05, 5.8, 47.23], [11.18, 3.91, 47.23], [9.2, 5.86, 47.23], [9.11, 3.84, 45.23], [11.16, 5.88, 45.23], [11.05, 5.8, 43.23], [11.18, 3.91, 43.23], [9.2, 5.86, 43.23], [9.11, 3.84, 41.24], [11.16, 5.88, 41.24], [11.07, 5.8, 39.3], [11.16, 3.91, 39.24], [9.19, 5.88, 39.23], [9.11, 3.83, 37.2], [11.13, 5.79, 37.17], [11.02, 5.75, 35.33], [11.11, 3.89, 35.11], [9.17, 5.84, 35.16], [9.12, 7.84, 53.12], [11.15, 9.87, 53.16], [11.1, 9.81, 51.26], [11.15, 7.88, 51.25], [9.16, 9.86, 51.25], [9.12, 7.84, 49.2], [11.15, 9.87, 49.21], [11.05, 9.79, 47.23], [11.18, 7.9, 47.23], [9.2, 9.85, 47.23], [9.11, 7.83, 45.23], [11.16, 9.87, 45.23], [11.05, 9.79, 43.23], [11.18, 7.9, 43.23], [9.2, 9.85, 43.23], [9.11, 7.83, 41.24], [11.16, 9.87, 41.24], [11.07, 9.76, 39.2], [11.15, 7.85, 39.24], [9.15, 9.87, 39.25], [9.2, 7.94, 37.15], [11.17, 9.88, 37.4], [11.22, 9.46, 34.72], [11.16, 7.77, 35.31], [9.44, 9.96, 35.03], [9.12, 11.83, 53.12], [11.15, 1.89, 53.16], [11.1, 1.83, 51.26], [11.15, 11.87, 51.25], [9.16, 1.88, 51.25], [9.12, 11.82, 49.2], [11.15, 1.89, 49.21], [11.05, 1.81, 47.23], [11.18, 11.89, 47.23], [9.2, 1.87, 47.23], [9.11, 11.82, 45.23], [11.16, 1.89, 45.23], [11.05, 1.81, 43.23], [11.18, 11.89, 43.23], [9.2, 1.87, 43.23], [9.11, 11.82, 41.24], [11.16, 1.89, 41.24], [11.08, 1.82, 39.29], [11.16, 11.93, 39.25], [9.2, 1.9, 39.21], [9.18, 11.81, 37.26], [11.17, 1.92, 37.19], [11.33, 1.94, 35.34], [11.07, 0.2, 34.98], [8.99, 1.84, 35.13], [1.15, 3.85, 53.12], [3.17, 5.88, 53.16], [3.12, 5.82, 51.26], [3.17, 3.89, 51.25], [1.19, 5.87, 51.25], [1.14, 3.85, 49.2], [3.17, 5.88, 49.21], [3.07, 5.8, 47.23], [3.2, 3.91, 47.23], [1.22, 5.86, 47.23], [1.13, 3.84, 45.23], [3.18, 5.88, 45.23], [3.07, 5.8, 43.23], [3.2, 3.91, 43.23], [1.22, 5.86, 43.23], [1.13, 3.84, 41.24], [3.18, 5.88, 41.24], [3.06, 5.8, 39.21], [3.17, 3.88, 39.25], [1.16, 5.88, 39.25], [1.25, 3.94, 37.13], [3.17, 5.91, 37.39], [2.85, 5.93, 34.68], [3.29, 4.15, 35.05], [1.11, 5.88, 35.09], [1.15, 7.84, 53.12], [3.17, 9.87, 53.16], [3.12, 9.81, 51.26], [3.17, 7.88, 51.25], [1.19, 9.86, 51.25], [1.14, 7.84, 49.2], [3.17, 9.87, 49.21], [3.07, 9.79, 47.23], [3.2, 7.9, 47.23], [1.22, 9.85, 47.23], [1.13, 7.83, 45.23], [3.18, 9.87, 45.23], [3.07, 9.79, 43.23], [3.2, 7.9, 43.23], [1.22, 9.85, 43.23], [1.13, 7.83, 41.24], [3.18, 9.87, 41.24], [3.08, 9.78, 39.29], [3.18, 7.93, 39.26], [1.23, 9.87, 39.26], [1.12, 7.8, 37.18], [3.14, 9.82, 37.18], [3.04, 9.74, 35.35], [3.15, 7.89, 35.17], [1.2, 9.84, 35.22], [1.15, 11.83, 53.12], [3.17, 1.89, 53.16], [3.12, 1.83, 51.26], [3.17, 11.87, 51.25], [1.19, 1.88, 51.25], [1.14, 11.82, 49.2], [3.17, 1.89, 49.21], [3.07, 1.81, 47.23], [3.2, 11.89, 47.23], [1.22, 1.87, 47.23], [1.13, 11.82, 45.23], [3.18, 1.89, 45.23], [3.07, 1.81, 43.23], [3.2, 11.89, 43.23], [1.22, 1.87, 43.23], [1.13, 11.82, 41.24], [3.18, 1.89, 41.24], [3.06, 1.81, 39.28], [3.18, 11.9, 39.21], [1.21, 1.89, 39.23], [1.07, 11.76, 37.15], [3.16, 1.9, 37.21], [3.17, 1.7, 35.37], [3.16, 11.88, 35.27], [1.22, 1.98, 35.23], [5.14, 3.85, 53.12], [7.16, 5.88, 53.16], [7.11, 5.82, 51.26], [7.16, 3.89, 51.25], [5.17, 5.87, 51.25], [5.13, 3.85, 49.2], [7.16, 5.88, 49.21], [7.06, 5.8, 47.23], [7.19, 3.91, 47.23], [5.21, 5.86, 47.23], [5.12, 3.84, 45.23], [7.17, 5.88, 45.23], [7.06, 5.8, 43.23], [7.19, 3.91, 43.23], [5.21, 5.86, 43.23], [5.12, 3.84, 41.24], [7.17, 5.88, 41.24], [7.09, 5.81, 39.28], [7.17, 3.93, 39.2], [5.23, 5.89, 39.25], [5.1, 3.92, 37.29], [7.18, 5.95, 37.21], [7.2, 6.05, 35.36], [7.09, 3.85, 35.37], [5.44, 5.83, 34.97], [5.14, 7.84, 53.12], [7.16, 9.87, 53.16], [7.11, 9.81, 51.26], [7.16, 7.88, 51.25], [5.17, 9.86, 51.25], [5.13, 7.84, 49.2], [7.16, 9.87, 49.21], [7.06, 9.79, 47.23], [7.19, 7.9, 47.23], [5.21, 9.85, 47.23], [5.12, 7.83, 45.23], [7.17, 9.87, 45.23], [7.06, 9.79, 43.23], [7.19, 7.9, 43.23], [5.21, 9.85, 43.23], [5.12, 7.83, 41.24], [7.17, 9.87, 41.24], [7.09, 9.77, 39.28], [7.17, 7.91, 39.24], [5.2, 9.88, 39.21], [5.06, 7.78, 37.15], [7.18, 9.87, 37.19], [6.98, 9.87, 35.35], [7.26, 7.91, 35.21], [5.19, 9.85, 35.25], [5.14, 11.83, 53.12], [7.16, 1.89, 53.16], [7.11, 1.83, 51.26], [7.16, 11.87, 51.25], [5.17, 1.88, 51.25], [5.13, 11.82, 49.2], [7.16, 1.89, 49.21], [7.06, 1.81, 47.23], [7.19, 11.89, 47.23], [5.21, 1.87, 47.23], [5.12, 11.82, 45.23], [7.17, 1.89, 45.23], [7.06, 1.81, 43.23], [7.19, 11.89, 43.23], [5.21, 1.87, 43.23], [5.12, 11.82, 41.24], [7.17, 1.89, 41.24], [7.06, 1.79, 39.2], [7.17, 11.9, 39.23], [5.2, 1.89, 39.23], [5.16, 11.85, 37.18], [7.11, 1.83, 37.21], [7.19, 2.06, 35.18], [7.3, 11.7, 35.11], [5.01, 2.06, 35.17]], "largest_force_eV_per_A": 0.079}, "notes_on_the_results": {"warnings": ["Mg₃P₂'s bare levels, and so the dipole, are those of its partly filled plane, and may be far from a real surface's. So may the line-up, where the crystals hardly bond.", "The slab of BaTiO₃ carries a field, by which its levels are put 0.17 eV lower at the interface than in its middle. The values are less sure for that.", "The joined cell has rearranged, moving an atom of Mg in Mg₃P₂ by 3.7 Å, and another search could end elsewhere.", "The crystals have begun to react or mix, and the values include that. These atoms have lost at least half of their shortest bonds to their own crystal, and are bonded to the other: 2 Mg of Mg₃P₂ (from P to O) and 2 O of BaTiO₃ (from Ti to Mg).", "Alone, the slab of Mg₃P₂ has rearranged, moving an atom of Mg by 3.2 Å, much as in the joined cell. Its bare levels are that slab's, and the work is measured against it."]}, "run_times": ["structure search with the learned potential PET-MAD and D3 (385 atoms): 4,760 s on 16 vCPUs (AMD EPYC).", "r²SCAN+rVV10 potentials and edges of a bulk crystal in our DFT code, 2 runs (5 to 40 atoms): 16 to 17 s each on 16 vCPUs (Intel Xeon).", "HSE06 band edges of a bulk crystal in our DFT code, 2 runs (5 to 40 atoms): 19 to 53 s each on 16 vCPUs (Intel Xeon).", "r²SCAN+rVV10 relaxation of a slab in our DFT code, 7 runs (160 to 385 atoms): 125 to 2,650 s each on 16 vCPUs (AMD EPYC, Intel Xeon).", "r²SCAN+rVV10 single point of a slab in our DFT code, 7 runs (160 to 385 atoms): 94 to 1,389 s each on 16 vCPUs (AMD EPYC, Intel Xeon)."]}